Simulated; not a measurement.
{"formula": "Au(BF4)F", "space_group": "P4/n", "property": "band gap", "method": {"name": "HSE06, without phonons or spin–orbit coupling, but for the values that name the coupling", "program": "dft", "known_error": "We have no test on such magnets, and in our tests on 44 magnetic insulators of 3d metals HSE06 missed the measured gap by 0.7 eV on average."}, "notes": ["Whether the gap is direct is judged in the zone of the magnetic cell, which is twice as large as the crystal's primitive cell and folds its bands.", "That is with the moments along c, and is only an estimate, since a magnet's band edges may be other states in the two methods.", "The remaining notes are on the crystal's structure and ground state.", "r²SCAN can choose the wrong magnetic order, or give one to a crystal that really has none."], "values": {"band_gap_eV": 2.59, "gap_type": "indirect", "least_direct_gap_eV": 2.66, "band_gap_with_spin_orbit_eV": 2.42, "sizes_of_the_largest_moments_within_atomic_spheres_μB": {"Au": 0.53}}, "structure": {"origin_choice": 2, "cell": {"a": 6.693, "c": 4.079}, "sites": [["Au", "2c", 0.25, 0.25, 0.1644], ["B", "2a", 0.25, 0.75, 0], ["F", "2c", 0.25, 0.25, 0.6645], ["F", "8g", 0.1017, 0.6628, 0.8034]], "relaxed_in": "r²SCAN", "starting_structure": "a guess, made by putting other elements into another crystal's structure, and relaxing or resizing it with learned potentials"}, "ground_state": {"method": "r²SCAN", "program": "dft", "energy_above_hull_meV_per_atom": 34, "band_gap_eV": 0.93, "band_gap_with_spin_orbit_eV": 0.76, "magnetic_order": "antiferromagnetic"}, "notes_on_the_results": {"notes": ["The gap with spin–orbit coupling is HSE06's, less the 0.17 eV that the coupling takes from the gap in r²SCAN on this structure."]}, "run_times": {"this_property": ["HSE06 single point with band energies (28 atoms, 3×3×3 k-mesh, bands at 10 k-points, spin-polarised): 67 s on 16 vCPUs (AMD EPYC)."]}}